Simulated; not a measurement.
{"formula": "Sr3Pt4Al4", "space_group": "Cmcm", "property": "orbital make-up of the electronic states", "method": {"name": "r²SCAN, with Löwdin's projections of the states", "program": "our DFT code", "known_error": "In our tests on 61 crystals, our DFT code and VASP agreed within 0.05 eV on a centre and 1 point on a share nine times in ten, but another choice of orbitals often changes a share by 10 to 60% of itself, and typically moves a centre by 0.1 eV, or by 0.3 for an early metal's d and 0.7 for a metal's p."}, "notes": ["Our DFT code projects the states on free atoms' orbitals, made orthogonal by Löwdin's method, and our own script averages over energy, so counts and shares are approximate.", "A shell's centre is the mean energy of the middle 80% of its filled states, over all its element's atoms, and its marks are the means around their 10% and 90% points. Its count includes its share of the bonds, so a formally empty shell has one too.", "Energies are from the Fermi level, and states are counted down to −12 eV, or −17 for Al 3p. A shell may have gaps between its marks, so its centre is a mean and needn't be a level. Weight in a distant band can pull a mark far out, and the centre too.", "Densities of states are of both spins, and are converged to about 5%, except beside narrow peaks and in dips. Those at the Fermi level are averaged over about 0.1 eV, so beside a steep edge they take in its tail.", "The rest of the states lies in shells that aren't named, such as most elements' outer s, or in no orbital, as between the atoms. Most metals' empty p shells aren't projected on, so their neighbours' counts and shares take in part of that weight.", "The empty d shell of Sr is projected on for the shares, and not for the counts.", "The d shell of Sr is wide enough to take in part of the neighbours' states, so its weight at the Fermi level can be too high.", "These states are calculated without spin–orbit coupling, which would split Pt 5d."], "values": {"filled_shells": {"Pt 5d": {"electrons_per_atom": 9.3, "centre_eV": -3.55, "lower_mark_eV": -4.9, "upper_mark_eV": -2.6}, "Al 3p": {"electrons_per_atom": 2.3, "centre_eV": -3.5, "lower_mark_eV": -7.0, "upper_mark_eV": -0.4}}, "states_at_the_fermi_level_per_eV_per_atom": 0.48, "mean_states_per_eV_per_atom_in_ranges_from_the_fermi_level": {"−1.5 to 0 eV": 0.38, "−0.3 to 0 eV": 0.39, "0 to 0.3 eV": 0.55, "0 to 1.5 eV": 0.43}, "shares_at_the_fermi_level_percent": {"Al 3p": 43, "Sr 4d": 24, "Pt 5d": 16, "the rest": 17}, "states_at_the_fermi_level_per_eV_per_atom_of_its_element": {"Sr 4d": 0.43, "Pt 5d": 0.21, "Al 3p": 0.56}}, "structure": {"cell": {"a": 10.889, "b": 7.947, "c": 11.34}, "sites": [["Sr", "4c", 0, 0.0546, 0.25], ["Sr", "8e", 0.2198, 0, 0], ["Pt", "8f", 0, 0.2681, 0.5693], ["Pt", "8g", 0.1832, 0.3712, 0.25], ["Al", "8f", 0, 0.4222, 0.1197], ["Al", "8g", 0.1365, 0.6804, 0.25]], "relaxed_in": "r²SCAN", "starting_structure": "a guess, made by putting other elements into another crystal's structure, and relaxing or resizing it with learned potentials"}, "ground_state": {"method": "r²SCAN", "program": "our DFT code", "energy_above_hull_meV_per_atom": 21, "magnetic_order": "none"}, "notes_on_the_results": {"notes": ["Within 1.5 eV of the Fermi level the density of states, per eV and atom and averaged over about 0.1 eV, is highest (0.60) at +0.20 eV. Within 1.5 eV of the Fermi level it is lowest (0.30) at −1.05 eV."]}, "run_times": {"this_property": ["Our DFT code, r²SCAN single point with density of states, 2 runs (22 atoms, 108 k-points, 600-point k-mesh for the density of states): 39 to 40 s each on 16 vCPUs (AMD EPYC).", "Of these, the runs added for the analysis of the shells (methods run: r²SCAN) used 11 vCPU-minutes.", "Of these, the runs added for the analysis of the Fermi level (methods run: r²SCAN) used 10 vCPU-minutes.", "A calculation may also rest on runs that weren't added for it."]}}